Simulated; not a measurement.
{"series": "Adsorption of AlMe2(OiPr) on hydroxylated (0001) faces of semiconductors", "what_changes": "the compound", "about": "These values are gathered from the members' own records, and the series may have further members that aren't given here. A pair of members is compared in the methods that have both. The methods disagree on it if two put it in opposite orders, each by more than any stated margin, and it's otherwise too close to tell if one is within that margin. Signs are counted likewise. A percentage is null where the mean size is within the margin. Agreement between methods doesn't show that they're right.", "quantities": [{"quantity": "adsorption energy, in eV", "methods_and_checks": ["Plane-wave PAW DFT, with one adsorbate in a periodic slab's cell. A learned potential proposed the poses, r²SCAN+rVV10 relaxed the best, and the other functionals took its lowest structure, which they relaxed again on metals and left as it was elsewhere, so another form may be lower in them. Each value is for the lowest structure found in which the adsorbate stays whole, counted from the clean slab and the free adsorbate, and is negative for binding. A member that reacted in every start, or in effect in its lowest structure, is missing. Reactions weren't searched for and no barrier was calculated, so a member with no remark on a lower product may be only metastable too. Members can also differ in their cell, as each one's coverage shows, and unlike surfaces in their slab's thickness and in how fully they're ended."], "members": [{"member": "4H-SiC(0001), with one OH on each top Si atom", "note": "1.0 per nm²; Al bonded to the surface's O at 1.93 Å, hydrogen-bonded; counted from the monomer, though its vapour can be largely dimers; its class is unchecked against measurements", "r²SCAN+rVV10": -1.47, "rev-vdW-DF2": -1.27, "RPBE-D3": -1.12, "HSE06-D3": -1.46, "ωB97M-V": -1.4}, {"member": "GaN(0001), with OH on three in four of the top Ga atoms and H₂O on the rest", "note": "1.0 per nm²; Al bonded to the surface's O at 1.85 Å, hydrogen-bonded; counted from a metastable form of the clean slab; counted from the monomer, though its vapour can be largely dimers; the search also met a lower product of a reaction, at -2.26 eV in r²SCAN+rVV10; its class is unchecked against measurements", "r²SCAN+rVV10": -2.18, "rev-vdW-DF2": -1.87, "RPBE-D3": -1.81, "HSE06-D3": -2.15, "ωB97M-V": -2.11}, {"member": "hydroxylated wurtzite ZnO(0001), with 5.6 bridging OH per nm²", "note": "0.9 per nm²; Al bonded to the surface's O at 1.77 Å, with 4 Zn–O bonds of the slab opened; counted from the monomer, though its vapour can be largely dimers; its class is unchecked against measurements", "r²SCAN+rVV10": -3.08, "rev-vdW-DF2": -2.49, "RPBE-D3": -2.78, "HSE06-D3": -3.1, "ωB97M-V": -3.01}], "agreement": {"margin": 0.05, "all methods": {"on_each_member's_sign": {"agree": 3, "disagree": 0}, "on_each_pair's_order": {"agree": 3, "disagree": 0}}, "rev-vdW-DF2 against r²SCAN+rVV10": {"on_each_member's_sign": {"agree": 3, "disagree": 0}, "on_each_pair's_order": {"agree": 3, "disagree": 0}, "mean_difference": 0.367, "mean_absolute_difference_as_percent_of_the_mean_size": 16.3, "mean_absolute_difference_in_changes_between_members_as_percent_of_their_mean_size": 24.2}, "RPBE-D3 against r²SCAN+rVV10": {"on_each_member's_sign": {"agree": 3, "disagree": 0}, "on_each_pair's_order": {"agree": 3, "disagree": 0}, "mean_difference": 0.34, "mean_absolute_difference_as_percent_of_the_mean_size": 15.2, "mean_absolute_difference_in_changes_between_members_as_percent_of_their_mean_size": 4.3}, "HSE06-D3 against r²SCAN+rVV10": {"on_each_member's_sign": {"agree": 3, "disagree": 0}, "on_each_pair's_order": {"agree": 3, "disagree": 0}, "mean_difference": 0.00667, "mean_absolute_difference_as_percent_of_the_mean_size": 0.9, "mean_absolute_difference_in_changes_between_members_as_percent_of_their_mean_size": 3.1}, "ωB97M-V against r²SCAN+rVV10": {"on_each_member's_sign": {"agree": 3, "disagree": 0}, "on_each_pair's_order": {"agree": 3, "disagree": 0}, "mean_difference": 0.07, "mean_absolute_difference_as_percent_of_the_mean_size": 3.1, "mean_absolute_difference_in_changes_between_members_as_percent_of_their_mean_size": 0.0}}}]}